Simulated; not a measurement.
{"material": "R-3 ZnPtF₆(01-12) on Pna2₁ CdP₂(010)", "family": "junctions of semiconductors and insulators", "design": {"substrate": "CdP2", "film": "ZnPtF6", "fit": 1}, "method": "One abrupt interface between two stoichiometric slabs in vacuum, at 0 K, with the film strained to the substrate. Indices are on the axes of each space group's standard setting. Each crystal was relaxed beforehand in r²SCAN+rVV10 in VASP. The learned potential PET-MAD ranked its faces and endings, and with D3 chose the arrangement, and but for magnetic metals and some other magnets set the film's thinning and inner displacements and each slab's far face, which DFT holds as they are. r²SCAN+rVV10 in our DFT code (PAW, 480 eV, dipole correction) relaxed up to 6 Å on each side of the interface, and the same atoms of each slab alone, for up to three pairs of endings. The values are those of the pair with the highest work of separation less the cost of its two cuts, which is the potential's less what the bare slabs gain in DFT. Band edges are those of the unstrained bulk crystals in HSE06, plus any spin–orbit shift from r²SCAN in VASP, lined up by the atoms' potentials in each slab's middle, and followed to the interface along any field there.", "check_against_measurements": {"summary": "The valence offsets were compared with published measurements on 103 pairs, whatever face was measured, and the conduction offsets on 40, many of them derived from measured gaps. They were 0.91 and 0.93 eV off (root mean square). Half of the valence offsets were within 0.38 eV, but 19 missed by over 1 eV, and the worst by 3.9 eV. Sorted afterwards, those with a face that is said to be made neutral by a partly filled plane, or with a warning of a field, did no better than predicting no change, and those with a gap of over 6 eV were about 1.2 eV off. The work and the dipole are unchecked. About a fifth of the library was added after this comparison: most of its magnets, ordered alloys and semimetals, every crystal of over 24 atoms, and those with Pr, Nd or a noble gas.", "properties": {"valence offset": {"bar": "missed, with a mean error in a change of 0.92 eV, against a bar of 0.35 and 1.76 for predicting no change", "least_change_taken_as_resolved": "0.95 eV"}, "conduction offset": {"bar": "missed, with a mean error in a change of 0.70 eV, against a bar of 0.35 and 1.42 for predicting no change", "least_change_taken_as_resolved": "0.95 eV"}}}, "known_limit": "Our DFT code often warns that a k-mesh, which is shifted off Γ, lacks the crystal's symmetry. For 107 bulk crystals with that warning, the HSE06 gaps were within 0.1 eV of VASP's. Its effect on the slabs is untested.", "warnings": ["Nothing tests how far the two crystals would react in time, or whether this interface could be grown. Other faces, endings or oxygen contents can give very different values."], "caution": "Some of these results are doubtful; see the notes after them.", "substrate": {"formula": "CdP2", "space_group": "Pna2_1", "lattice_lengths_A": [9.919, 5.402, 5.17], "face": "(010)", "cells_in_the_ending": 1, "outer_planes_before_relaxing": "Cd, P at 0.9 Å, P at 1.8 Å, CdP at 2.6 Å (the cut goes through a plane of P₂, and leaves it partly filled, with P)", "on_the_relaxed_bare_face": "each element's outermost atom lies at a depth of 0.0 Å for Cd and 0.3 Å for P", "hse06_gap_eV": 2.12, "r2scan_rvv10_gap_without_spin_orbit_coupling_eV": 1.6, "spin_orbit_coupling_included": true, "bare_ionisation_energy_eV": 4.51, "bare_electron_affinity_eV": 2.39}, "film": {"formula": "ZnPtF6", "space_group": "R-3", "lattice_lengths_A": [4.885, 4.885, 13.763], "face": "(01-12)", "cells_in_the_ending": 1, "outer_planes_before_relaxing": "F, F₂ at 1.2 Å, ZnPt at 1.8 Å, F₂ at 2.4 Å (the cut goes through a plane of F₂, and leaves it partly filled, with F)", "on_the_relaxed_bare_face": "each element's outermost atom lies at a depth of 0.0 Å for F, 1.7 Å for Pt and 1.9 Å for Zn", "note": "The lattice lengths are the unstrained crystal's, and the bare levels the strained film's.", "hse06_gap_eV": 4.27, "r2scan_rvv10_gap_without_spin_orbit_coupling_eV": 2.73, "spin_orbit_coupling_included": true, "bare_ionisation_energy_eV": 10.21, "bare_electron_affinity_eV": 5.95}, "fit": "2 cells of ZnPtF₆(01-12) on 1 of CdP₂(010), with [01-1-1] along [001], in 51.3 Å² and 122 atoms; the film is strained by +1.5% and −4.0% in the plane and +0.9% along its normal", "values": {"valence_offset_eV": -3.07, "conduction_offset_eV": -0.92, "work_of_separation_J_per_m2": 0.55, "shortest_distance_across_A": 2.28, "interface_dipole_eV": 2.63, "alignment": "staggered (type II), with the lower conduction edge in ZnPtF₆ and the higher valence edge in CdP₂"}, "standard_errors": {}, "definitions": {"valence_offset_eV": "The film's valence edge less the substrate's.", "conduction_offset_eV": "The film's conduction edge less the substrate's.", "work_of_separation_J_per_m2": "The energy to part the interface into two relaxed slabs, with the film still strained.", "shortest_distance_across_A": "The shortest distance between an atom of the substrate and one of the film.", "interface_dipole_eV": "How far joining raises the film's levels against the substrate's, from where a common vacuum level puts them."}, "search": ["the learned potential PET-MAD, with D3's dispersion, relaxed 32 placings, and has a work of separation of 1.00 J/m² for this one", "CdP₂ ends, before relaxing and in one cell of its face, in Cd, P at 0.9 Å, P at 1.8 Å, CdP at 2.6 Å (the cut goes through a plane of P₂, and leaves it partly filled, with P)", "ZnPtF₆ ends, before relaxing and in one cell of its face, in F, F₂ at 1.2 Å, ZnPt at 1.8 Å, F₂ at 2.4 Å (the cut goes through a plane of F₂, and leaves it partly filled, with F)"], "other_endings": [], "bonding": "shortest distance across 2.28 Å (F–Cd, the film's atom first); contacts within 1.17 times their covalent radii and 0.7 Å of both atoms' shortest: F–Cd 1.9 per nm² at 2.28 Å", "structure": {"cell_A": [[5.17, 0.0, 0.0], [0.0, 9.919, 0.0], [0.0, 0.0, 53.76]], "symbols": "Cd P P P Cd P P Cd P P Cd P P Cd P P Cd P P Cd P P Cd P P Cd P P Cd P P Cd P P Cd P P Cd P P P Cd F F F Zn Pt F F F F F F Zn Pt F F F F F F Zn Pt F F F F F F Zn Pt F F F F F F Zn Pt F F F F F F Zn Pt F F F F F F Zn Pt F F F F F F Zn Pt F F F F F F Zn Pt F F F F F F Zn Pt F F F", "substrate_atoms": 42, "positions_from_the_learned_potential_A": [[5.04, 1.21, 7.38], [3.16, 9.59, 7.81], [1.86, 1.17, 8.87], [4.42, 8.57, 9.27], [2.39, 3.35, 10.03], [0.7, 9.91, 10.31], [0.67, 5.18, 10.43], [2.64, 8.37, 11.14], [4.42, 3.81, 11.48], [1.77, 6.15, 12.03], [5.16, 1.51, 12.29], [3.34, 4.93, 12.99], [3.36, 9.86, 13.21], [0.0, 6.48, 13.89], [1.79, 1.19, 14.12], [4.38, 8.73, 14.75], [2.59, 3.44, 14.98], [0.77, 0.06, 15.66], [0.77, 5.02, 15.91], [2.59, 8.4, 16.59], [4.38, 3.77, 16.82], [1.79, 6.15, 17.45], [0.0, 1.52, 17.68], [3.36, 4.9, 18.36], [3.36, 9.86, 18.61], [0.0, 6.48, 19.3], [1.79, 1.19, 19.52], [4.38, 8.73, 20.15], [2.59, 3.44, 20.38], [0.76, 0.08, 21.06], [0.76, 5.02, 21.29], [2.57, 8.42, 22.02], [4.34, 3.8, 22.23], [1.81, 6.12, 22.83], [0.06, 1.59, 23.12], [3.25, 4.77, 23.85], [3.35, 0.01, 23.96], [4.95, 6.61, 24.36], [1.86, 1.31, 24.92], [4.43, 8.79, 25.48], [0.7, 0.26, 26.41], [2.62, 8.82, 27.28], [0.38, 2.35, 46.38], [4.88, 9.91, 45.24], [2.29, 0.74, 45.26], [3.26, 9.12, 44.47], [0.65, 1.6, 44.66], [4.16, 2.43, 44.08], [1.59, 3.21, 44.11], [0.94, 0.82, 42.85], [3.53, 9.87, 42.68], [2.86, 2.48, 41.56], [0.26, 3.26, 41.55], [1.18, 1.59, 40.98], [3.78, 9.04, 40.93], [2.13, 9.87, 40.36], [4.67, 0.72, 40.34], [4.02, 3.3, 39.17], [1.41, 2.36, 39.08], [0.76, 9.9, 37.91], [3.31, 0.76, 37.89], [4.24, 9.03, 37.31], [1.65, 1.59, 37.3], [0.0, 2.43, 36.72], [2.55, 3.2, 36.71], [1.89, 0.82, 35.53], [4.45, 9.8, 35.44], [3.8, 2.46, 34.27], [1.18, 3.24, 34.26], [2.12, 1.6, 33.67], [4.7, 9.03, 33.69], [3.06, 9.88, 33.03], [0.47, 0.69, 33.0], [4.95, 3.27, 31.91], [2.34, 2.51, 31.69], [1.89, 0.15, 30.44], [4.45, 1.03, 30.55], [0.15, 9.23, 30.38], [2.77, 1.81, 29.91], [1.11, 2.64, 29.26], [3.69, 3.44, 29.32], [3.2, 1.03, 28.16], [0.38, 7.31, 46.38], [4.88, 4.95, 45.24], [2.29, 5.7, 45.26], [3.26, 4.16, 44.47], [0.65, 6.56, 44.66], [4.16, 7.39, 44.08], [1.59, 8.17, 44.11], [0.94, 5.78, 42.85], [3.53, 4.91, 42.68], [2.86, 7.44, 41.56], [0.26, 8.22, 41.55], [1.18, 6.55, 40.98], [3.78, 4.08, 40.93], [2.13, 4.91, 40.36], [4.67, 5.68, 40.34], [4.02, 8.26, 39.17], [1.41, 7.32, 39.08], [0.76, 4.94, 37.91], [3.31, 5.72, 37.89], [4.24, 4.07, 37.31], [1.65, 6.55, 37.3], [0.0, 7.39, 36.72], [2.55, 8.16, 36.71], [1.89, 5.78, 35.53], [4.45, 4.84, 35.44], [3.8, 7.42, 34.27], [1.18, 8.2, 34.26], [2.11, 6.54, 33.69], [4.7, 4.08, 33.68], [3.05, 4.91, 33.04], [0.45, 5.67, 33.0], [4.98, 8.18, 31.93], [2.43, 7.29, 31.72], [1.79, 5.14, 30.24], [4.41, 5.91, 30.31], [0.13, 4.12, 30.23], [2.73, 6.8, 29.86], [1.11, 7.79, 29.29], [3.71, 8.47, 29.38], [2.93, 6.51, 27.92]], "relaxed_positions_A": [[5.04, 1.21, 7.38], [3.16, 9.59, 7.81], [1.86, 1.17, 8.87], [4.42, 8.57, 9.27], [2.39, 3.35, 10.03], [0.7, 9.91, 10.31], [0.67, 5.18, 10.43], [2.64, 8.37, 11.14], [4.42, 3.81, 11.48], [1.77, 6.15, 12.03], [5.16, 1.51, 12.29], [3.34, 4.93, 12.99], [3.36, 9.86, 13.21], [0.0, 6.48, 13.89], [1.79, 1.19, 14.12], [4.38, 8.73, 14.75], [2.59, 3.44, 14.98], [0.77, 0.06, 15.66], [0.77, 5.02, 15.91], [2.59, 8.4, 16.59], [4.38, 3.77, 16.82], [1.79, 6.15, 17.45], [0.0, 1.52, 17.68], [3.36, 4.9, 18.36], [3.36, 9.86, 18.61], [0.0, 6.48, 19.3], [1.79, 1.19, 19.52], [4.38, 8.73, 20.15], [2.59, 3.44, 20.38], [0.77, 0.06, 21.07], [0.76, 5.02, 21.31], [2.57, 8.36, 21.97], [4.33, 3.79, 22.24], [1.83, 6.1, 22.86], [0.01, 1.56, 23.08], [3.25, 4.72, 23.88], [3.33, -0.04, 23.98], [4.96, 6.57, 24.33], [1.77, 1.18, 24.9], [4.39, 8.73, 25.49], [0.65, 0.19, 26.48], [2.54, 8.65, 27.24], [0.45, 2.42, 46.32], [4.95, 9.99, 45.19], [2.37, 0.81, 45.2], [3.34, 9.19, 44.42], [0.72, 1.67, 44.61], [4.23, 2.51, 44.02], [1.66, 3.29, 44.05], [1.02, 0.9, 42.79], [3.6, 9.94, 42.62], [2.94, 2.55, 41.5], [0.34, 3.34, 41.49], [1.26, 1.66, 40.92], [3.85, 9.11, 40.88], [2.2, 9.95, 40.3], [4.75, 0.8, 40.29], [4.1, 3.37, 39.11], [1.48, 2.43, 39.02], [0.83, 9.98, 37.85], [3.38, 0.84, 37.84], [4.31, 9.11, 37.25], [1.73, 1.67, 37.25], [0.08, 2.51, 36.67], [2.62, 3.28, 36.65], [1.97, 0.89, 35.48], [4.53, 9.87, 35.39], [3.87, 2.54, 34.22], [1.26, 3.32, 34.2], [2.2, 1.68, 33.58], [4.78, 9.1, 33.63], [3.13, 9.93, 33.01], [0.52, 0.79, 33.0], [5.0, 3.32, 31.89], [2.39, 2.5, 31.71], [1.83, 0.2, 30.48], [4.41, 1.04, 30.54], [0.12, 9.24, 30.14], [2.74, 1.81, 29.9], [1.08, 2.58, 29.24], [3.69, 3.4, 29.29], [3.05, 1.11, 28.13], [0.45, 7.38, 46.32], [4.95, 5.03, 45.19], [2.37, 5.77, 45.2], [3.34, 4.23, 44.42], [0.72, 6.63, 44.61], [4.23, 7.47, 44.02], [1.66, 8.25, 44.05], [1.02, 5.86, 42.79], [3.6, 4.98, 42.62], [2.94, 7.51, 41.5], [0.34, 8.3, 41.49], [1.26, 6.62, 40.92], [3.85, 4.15, 40.88], [2.2, 4.99, 40.3], [4.75, 5.76, 40.29], [4.1, 8.33, 39.11], [1.48, 7.39, 39.02], [0.83, 5.02, 37.85], [3.38, 5.8, 37.84], [4.31, 4.15, 37.25], [1.73, 6.63, 37.25], [0.08, 7.47, 36.67], [2.62, 8.24, 36.65], [1.97, 5.85, 35.48], [4.53, 4.91, 35.39], [3.87, 7.5, 34.22], [1.26, 8.28, 34.2], [2.19, 6.62, 33.58], [4.77, 4.14, 33.63], [3.12, 4.94, 33.03], [0.5, 5.74, 33.0], [5.04, 8.33, 31.86], [2.46, 7.34, 31.74], [1.79, 4.96, 30.38], [4.41, 5.86, 30.36], [0.13, 4.14, 30.13], [2.73, 6.78, 29.86], [1.11, 7.8, 29.22], [3.74, 8.62, 29.18], [2.94, 6.41, 27.95]], "largest_force_eV_per_A": 0.17}, "notes_on_the_results": {"warnings": ["CdP₂'s bare levels, and so the dipole, are those of its partly filled plane, and may be far from a real surface's. So may the line-up, where the crystals hardly bond.", "ZnPtF₆'s bare levels, and so the dipole, are those of its partly filled plane, and may be far from a real surface's. So may the line-up, where the crystals hardly bond.", "The joined cell has next to no gap in r²SCAN, so the offsets depend on how the states there are filled."]}, "run_times": ["structure search with the learned potential PET-MAD and D3 (122 atoms): 331 s on 16 vCPUs (AMD EPYC).", "r²SCAN+rVV10 potentials and edges of a bulk crystal in our DFT code, 2 runs (8 to 12 atoms): 7 s each on 16 vCPUs (AMD EPYC).", "HSE06 band edges of a bulk crystal in our DFT code, 2 runs (8 to 12 atoms): 13 to 16 s each on 16 vCPUs (AMD EPYC, Intel Xeon).", "r²SCAN+rVV10 relaxation of a slab in our DFT code, 3 runs (42 to 122 atoms): 32 to 1,769 s each on 16 vCPUs (AMD EPYC, Intel Xeon).", "r²SCAN+rVV10 single point of a slab in our DFT code, 3 runs (42 to 122 atoms): 19 to 166 s each on 16 vCPUs (AMD EPYC, Intel Xeon)."]}